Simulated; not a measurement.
{"property": "segregation of a dopant, solute or vacancy to a planar fault", "host": "TiN", "host_structure": "rock-salt", "fault": "top of the slip by 1/2[1 -1 0] on (1 1 0)", "guest": "Mn on a site of Ti", "series": ["Guests on sites of Ti at the top of the slip by 1/2[1 -1 0] on (1 1 0) in rock-salt TiN"], "definition": "A segregation energy is that of the cell with the guest at a site, less that with it at the reference, 11.4 Å from the fault's middle. A negative one means that the fault binds the guest. The crystal has slipped by 0.50 of the vector, where its energy is highest, so a negative one lowers the barrier to slip.", "method": "r²SCAN, with plane waves and PAW, in a fixed periodic cell of 120 sites, in which the faults lie 23 Å apart and the guest 7.3 Å from its images. The learned potential PET-MAD, which knows no charge, relaxed 15 starts, with the guest or its neighbours pushed off each site. r²SCAN relaxed every atom, from each ideal site, keeping each start's symmetry, with each atomic plane's centre held sideways. The plane waves faded out smoothly about a cutoff of 510 eV, with Gaussian smearing of 0.2 eV, and energies are taken to zero width. It was relaxed on 4×4×1 k-points, and its energy is on 10×10×2. The DFT code's search for lower electronic states ran on each final structure, on the coarser mesh, and included magnetic ones. PBEsol and RPBE repeated the main sites as single points on r²SCAN's structures, at 480 and 480 eV. The structures were scaled by 0.993 for PBEsol and 1.010 for RPBE, which brings the pure host to that functional's own volume. There is no spin–orbit coupling, and no vibration or temperature. Neighbours are listed out to 2.58 Å, or to 1.22 times the nearest one's distance if that is more.", "known_errors": "These segregation energies haven't been checked against measurements. Wider or longer cells, or denser k-meshes, moved the energies of ten substitutional solutes in nonmagnetic elemental metals by 0.005 eV (5%) on average, and at most by 0.02. Larger cells weren't tried in compounds. A search with three times the starts and no symmetry changed one of 13 cases drawn at random, none of them an interstitial, by over 0.01 eV. That was Ni in TiN, by 0.06, which can leave its site in several directions. A metal's expansion is an estimate, corrected by the finer mesh's stress and a guessed stiffness, and can differ by 0.05 Å from its relaxed structure's.", "doubts": ["Some of these results are doubtful; see the notes after them."], "segregation_energy_on_the_site_nearest_the_fault's_middle_eV": {"r2SCAN": -0.501, "PBEsol": -0.778, "RPBE": -0.609}, "agreement": "The methods agree on the sign. They span 0.277, or 44% of their mean size.", "sites": [{"height_ang": 1.0, "segregation_energy_eV": {"r2SCAN": -0.501, "PBEsol": -0.778, "RPBE": -0.609}, "r2SCAN": {"without_the_guest": {"neighbours_ang": "1 N at 1.997, 2 N at 2.047, 2 N at 2.116", "bader_charge_e": 1.76}, "neighbours_ang": "1 N at 1.980, 2 N at 2.111, 2 N at 2.145", "move_off_the_site_ang": 0.05, "bader_charge_e": 1.26, "moment_muB": 3.63, "segregation_on_the_coarser_mesh_eV": -0.508}}, {"height_ang": 2.41, "segregation_energy_eV": {"r2SCAN": -0.01, "PBEsol": -0.134, "RPBE": -0.065}, "r2SCAN": {"without_the_guest": {"neighbours_ang": "2 N at 2.065, 2 N at 2.116, 2 N at 2.128", "bader_charge_e": 1.86}, "neighbours_ang": "2 N at 2.078, 2 N at 2.127, 2 N at 2.219", "move_off_the_site_ang": 0.08, "bader_charge_e": 1.38, "moment_muB": 3.77, "segregation_on_the_coarser_mesh_eV": -0.014}}, {"height_ang": 3.91, "segregation_energy_eV": {"r2SCAN": 0.02}, "r2SCAN": {"without_the_guest": {"neighbours_ang": "2 N at 2.116, 4 N at 2.124", "bader_charge_e": 1.81}, "neighbours_ang": "2 N at 2.138, 2 N at 2.156, 2 N at 2.194", "move_off_the_site_ang": 0.01, "bader_charge_e": 1.33, "moment_muB": 3.83, "segregation_on_the_coarser_mesh_eV": 0.015}}, {"height_ang": 9.9, "segregation_energy_eV": {"r2SCAN": 0.011}, "r2SCAN": {"without_the_guest": {"neighbours_ang": "6 N at 2.116", "bader_charge_e": 1.83}, "neighbours_ang": "2 N at 2.142, 4 N at 2.161", "move_off_the_site_ang": 0.0, "bader_charge_e": 1.35, "moment_muB": 3.86, "segregation_on_the_coarser_mesh_eV": 0.006}}, {"height_ang": 11.39, "role": "the reference", "stands_at_eV": 0.0, "r2SCAN": {"without_the_guest": {"neighbours_ang": "6 N at 2.116", "bader_charge_e": 1.83}, "neighbours_ang": "2 N at 2.142, 4 N at 2.160", "move_off_the_site_ang": 0.0, "bader_charge_e": 1.35, "moment_muB": 3.86}}], "relaxation_volume_at_the_reference_from_the_cell's_pressure_r2SCAN_ang3": 1.1, "clean_fault_r2SCAN": {"energy_mJ_per_m2": 1446, "expansion_along_the_normal_ang": 0.37, "volume_for_each_site_ang3": 9.63}, "perfect_crystal_r2SCAN": {"space_group": "Fm-3m (225)", "unstrained_cell_to_which_the_indices_refer": {"a_ang": 4.232, "b_ang": 4.232, "c_ang": 4.232, "alpha": 90.0, "beta": 90.0, "gamma": 90.0}, "bulk_modulus_at_fixed_shape_and_sites_GPa": 296}, "structures_r2SCAN": {"about": "The atoms are those nearest the guest, in Å from it, with z along the fault's normal.", "cell_ang": [[5.985, -4.232, 0.0], [5.985, 4.232, 0.0], [0.0, -2.116, 22.804]], "at_a_height_of_1.0_ang": ["Mn 0.000 0.000 0.000", "N 0.000 0.000 -1.980", "N -1.519 0.000 1.465", "N 1.519 0.000 1.465", "N 0.000 2.145 0.046", "N 0.000 -2.144 0.045", "Ti 0.000 2.108 -1.952", "Ti 0.000 -2.108 -1.952", "Ti 0.000 0.000 2.937", "Ti -1.490 2.120 1.458", "Ti 1.490 2.120 1.458", "Ti -1.490 -2.120 1.457", "Ti 1.490 -2.120 1.457", "Ti 2.974 0.000 0.073", "Ti -2.974 0.000 0.073", "N 2.985 0.000 -1.935", "N -2.985 0.000 -1.935", "N 0.000 2.115 2.971", "N 0.000 -2.115 2.971", "N -2.993 -2.116 0.040", "N 2.993 -2.116 0.040", "Ti -1.496 0.000 -3.361", "Ti 1.496 0.000 -3.361"], "at_the_reference": ["Mn 0.000 0.000 0.000", "N 0.000 -2.142 0.000", "N 0.000 2.142 0.000", "N 1.529 0.000 -1.526", "N -1.529 0.000 1.526", "N 1.529 0.000 1.526", "N -1.529 0.000 -1.526", "Ti 2.989 0.000 0.000", "Ti -2.989 0.000 0.000", "Ti 1.497 -2.113 1.494", "Ti 1.497 -2.113 -1.494", "Ti -1.497 2.113 1.494", "Ti -1.497 2.113 -1.494", "Ti 1.497 2.113 1.494", "Ti 1.497 2.113 -1.494", "Ti -1.497 -2.113 1.494", "Ti -1.497 -2.113 -1.494", "Ti 0.000 0.000 -2.997", "Ti 0.000 0.000 2.997", "N -2.993 2.116 0.000", "N 2.993 2.116 0.000", "N 0.000 -2.116 2.993", "N 0.000 -2.116 -2.993", "N 0.000 2.116 2.993", "N 0.000 2.116 -2.993"]}, "notes_on_the_results": {"doubts": ["In PBEsol the largest moments at the main sites are 3.16, 2.63 and 2.87 μB, unlike r²SCAN's, so its energies are of another magnetic state."]}, "run_times": ["r²SCAN relaxation of the perfect crystal, in the DFT code (2 atoms): 21 s on 8 vCPUs (AMD EPYC).", "r²SCAN single points of the perfect crystal, in the DFT code (30 atoms): 442 s on 8 vCPUs (AMD EPYC).", "r²SCAN relaxations and single points along a slip, in the DFT code, 6 runs (30 atoms): 153 to 212 s each on 16 vCPUs (AMD EPYC).", "a search of a guest's sites and forms on the learned potential PET-MAD (120 atoms): 33 s on 16 vCPUs (Intel Xeon).", "r²SCAN runs of the wide cell without a guest, in the DFT code, 2 runs (120 atoms): 262 to 891 s each on 16 vCPUs (AMD EPYC, Intel Xeon).", "r²SCAN relaxation and single point of a guest at one site, in the DFT code, 4 runs (120 atoms): 47 to 53 s each on one H100.", "r²SCAN relaxation and single point of a guest at one site, in the DFT code (120 atoms): 665 s on 16 vCPUs (AMD EPYC).", "PBEsol search for the perfect crystal's volume, in the DFT code (2 atoms): 8 s on 8 vCPUs (AMD EPYC).", "PBEsol single points on r²SCAN's structures, in the DFT code, 3 runs (120 atoms): 502 to 2,835 s each on 16 vCPUs (Intel Xeon, Intel Xeon 6975P-C).", "RPBE search for the perfect crystal's volume, in the DFT code (2 atoms): 6 s on 8 vCPUs (AMD EPYC).", "RPBE single points on r²SCAN's structures, in the DFT code, 3 runs (120 atoms): 640 to 1,266 s each on 16 vCPUs (AMD EPYC, Intel Xeon)."]}